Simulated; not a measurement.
{"material": "P6₃/mmc AuSn(0001) on R-3m CaUO₄(01-12)", "family": "metals on semiconductors and insulators", "design": {"substrate": "CaUO4", "film": "AuSn", "fit": 1}, "method": "One abrupt interface between two stoichiometric slabs in vacuum, at 0 K, with the film strained to the substrate. Indices are on the axes of each space group's standard setting. Each crystal was relaxed beforehand in r²SCAN+rVV10 in VASP. The learned potential PET-MAD ranked its faces and endings, and with D3 chose the arrangement, and but for magnetic metals and some other magnets set the film's thinning and inner displacements and each slab's far face, which DFT holds as they are. r²SCAN+rVV10 in our DFT code (PAW, 480 eV, dipole correction) relaxed up to 6 Å on each side of the interface, and the same atoms of each slab alone, for up to three pairs of endings. The values are those of the pair with the highest work of separation less the cost of its two cuts, which is the potential's less what the bare slabs gain in DFT. Band edges are those of the unstrained bulk crystals in HSE06, plus any spin–orbit shift from r²SCAN in VASP, lined up by the atoms' potentials in each slab's middle, and followed to the interface along any field there.", "check_against_measurements": {"summary": "The barriers were compared with published measurements on 249 pairs, whatever face was measured and with a pair's two barriers related by its measured gap, and were 0.45 eV off for electrons and 0.53 for holes (root mean square), with the largest misses on wide gaps. Their differences between two substrates under one metal beat predicting none, though for electrons only narrowly without the gaps of over 5 eV, but those between two metals on one substrate didn't: they were 0.44 eV off against 0.38, though 70% of those measured at 0.2 eV or more had the right sign. The works were compared with those of 62 pairs, mostly from liquid drops on ceramics or glass and then raised by 28% (the median by which the solid metals' calculated surface energies exceed their liquids' measured surface tensions), and were 0.76 J/m² too high on average, most of all on nitrides, SiC and diamond, and their differences were worse than predicting none (1.04 against 0.54 J/m²). The dipole is unchecked. Where two metals' barriers were calculated to differ by 0.65 eV or more, the measured difference was typically a third of that, so a ranking of metals is the calculation's, and may not hold in real contacts. The 25 electron barriers that were calculated at 0.6 eV or less, with 1.5 eV or more for holes, were 0.5 eV too low on average. About a fifth of the library was added after this comparison: most of its magnets, ordered alloys and semimetals, every crystal of over 24 atoms, and those with Pr, Nd or a noble gas. Eleven electron barriers with those metals, seven of them Cr's, were then 0.77 eV off, or 0.43 without Cr on BN, which was 2.2 eV too low. Three more were stopped unfinished.", "properties": {"electron barrier": {"bar": "missed, with an error in a change of substrate of 0.63 eV, against a bar of 0.40 and 1.31 for predicting no change", "least_change_taken_as_resolved": "0.65 eV"}, "hole barrier": {"bar": "missed, with an error in a change of substrate of 0.80 eV, against a bar of 0.40 and 1.71 for predicting no change", "least_change_taken_as_resolved": "0.8 eV"}}, "failed": {"a barrier's change between two metals on one substrate": "an error of 0.44 eV, against a bar of 0.40 and 0.38 for predicting no change", "work of separation": "an error in a change of 1.04 J/m², against a bar of 0.45 and 0.54 for predicting no change"}}, "known_limit": "Against measurements of liquid metals on crystals with a gap, this method's works of separation did worse than predicting no change. They are those of ideal, clean faces, and can be many times the measured ones, above all on diamond, SiC and nitrides.", "warnings": ["Nothing tests how far the two crystals would react in time, or whether this interface could be grown. Other faces, endings or oxygen contents can give very different values."], "caution": "Some of these results are doubtful; see the notes after them.", "substrate": {"formula": "CaUO4", "space_group": "R-3m", "lattice_lengths_A": [3.857, 3.857, 17.635], "face": "(01-12)", "cells_in_the_ending": 1, "outer_planes_before_relaxing": "O₂, CaU at 0.9 Å, O₂ at 1.6 Å", "on_the_relaxed_bare_face": "each element's outermost atom lies at a depth of 0.0 Å for O, 0.9 Å for Ca and 0.9 Å for U", "hse06_gap_eV": 3.59, "r2scan_rvv10_gap_without_spin_orbit_coupling_eV": 2.54, "spin_orbit_coupling_included": true, "bare_ionisation_energy_eV": 7.57, "bare_electron_affinity_eV": 3.99}, "film": {"formula": "AuSn", "space_group": "P6_3/mmc", "lattice_lengths_A": [4.334, 4.334, 5.586], "face": "(0001)", "cells_in_the_ending": 1, "outer_planes_before_relaxing": "Sn, Au at 1.4 Å, Sn at 2.8 Å", "on_the_relaxed_bare_face": "each element's outermost atom lies at a depth of 0.0 Å for Sn and 1.2 Å for Au", "note": "The lattice lengths are the unstrained crystal's, and the bare levels the strained film's.", "bare_work_function_eV": 4.33}, "fit": "3 cells of AuSn(0001) on 2 of CaUO₄(01-12), with [01-10] along [20-2-1], in 48.5 Å² and 102 atoms; the film is strained by +2.8% and −3.3% in the plane and +0.7% along its normal", "values": {"electron_barrier_eV": 0.5, "hole_barrier_eV": 3.08, "work_of_separation_J_per_m2": 0.72, "shortest_distance_across_A": 2.09, "interface_dipole_eV": -0.16}, "standard_errors": {}, "definitions": {"electron_barrier_eV": "The substrate's conduction edge less the Fermi level.", "hole_barrier_eV": "The Fermi level less the substrate's valence edge.", "work_of_separation_J_per_m2": "The energy to part the interface into two relaxed slabs, with the film still strained.", "shortest_distance_across_A": "The shortest distance between an atom of the substrate and one of the film.", "interface_dipole_eV": "How far joining raises the film's levels against the substrate's, from where a common vacuum level puts them."}, "search": ["the learned potential PET-MAD, with D3's dispersion, relaxed 32 placings of 2 pairs of endings, and has a work of separation of 1.03 J/m² for this one", "CaUO₄ ends, before relaxing and in one cell of its face, in O₂, CaU at 0.9 Å, O₂ at 1.6 Å", "AuSn ends, before relaxing and in one cell of its face, in Sn, Au at 1.4 Å, Sn at 2.8 Å"], "other_endings": ["in the same DFT with AuSn ending in Au, Sn at 1.4 Å, Au at 2.8 Å, which ranks 0.50 J/m² behind: electron barrier 0.52 eV, hole barrier 3.07 eV, dipole +0.13 eV and work of separation 0.22 J/m², with a bare work function of 4.63 eV for AuSn and Au–O nearest across (its joined cell's furthest atom, of Sn, moved 0.42 Å; less sure, for a rearranged bare slab)"], "bonding": "shortest distance across 2.09 Å (Sn–O, the film's atom first); contacts within 1.17 times their covalent radii and 0.7 Å of both atoms' shortest: Sn–O 4.1 per nm² at 2.09–2.13 Å, Sn–Ca 2.1 per nm² at 3.33 Å", "structure": {"cell_A": [[3.857, 6.286, 0.0], [-3.857, 6.286, 0.0], [0.0, 0.0, 46.08]], "symbols": "O O Ca U O O O O Ca U O O O O Ca U O O O O Ca U O O O O Ca U O O O O Ca U O O O O Ca U O O O O Ca U O O O O Ca U O O O O Ca U O O O O Ca U O O O O Ca U O O Au Sn Au Sn Au Sn Au Sn Au Sn Au Sn Au Sn Au Sn Au Sn Au Sn Au Sn Au Sn Au Sn Au Sn Au Sn", "substrate_atoms": 72, "positions_from_the_learned_potential_A": [[-1.92, 8.9, 6.98], [-0.0, 5.2, 7.09], [-1.93, 6.61, 7.86], [-0.01, 3.44, 7.87], [0.0, 1.59, 8.56], [1.92, 4.39, 8.73], [-0.0, 3.75, 10.15], [-1.93, 6.51, 10.27], [-0.0, 1.53, 10.99], [1.92, 4.67, 10.98], [-1.93, 9.12, 11.69], [-0.0, 11.86, 11.83], [1.93, 5.0, 13.24], [0.0, 1.44, 13.4], [-1.93, 9.02, 14.1], [0.0, 5.88, 14.1], [0.0, 4.04, 14.8], [-1.93, 6.76, 14.96], [0.0, 6.18, 16.36], [-1.93, 8.91, 16.52], [0.0, 3.92, 17.22], [-1.93, 7.06, 17.22], [1.93, 5.22, 17.92], [-0.0, 7.94, 18.08], [-1.93, 7.36, 19.54], [0.0, 3.81, 19.66], [1.92, 5.11, 20.32], [-0.0, 1.95, 20.32], [0.0, 0.09, 21.1], [-1.9, 9.18, 21.23], [-0.0, 2.3, 22.62], [1.84, 4.99, 22.88], [0.0, 0.02, 23.41], [1.91, 3.12, 23.45], [-1.95, 7.61, 24.16], [-0.02, 10.45, 24.65], [1.94, 8.9, 6.98], [-0.0, 11.49, 7.09], [1.93, 6.61, 7.86], [-0.01, 9.72, 7.87], [0.0, 7.88, 8.56], [-1.93, 4.39, 8.73], [-0.0, 10.04, 10.15], [1.93, 6.51, 10.27], [-0.0, 7.82, 10.99], [-1.93, 4.67, 10.98], [1.93, 9.12, 11.69], [-0.0, 5.58, 11.83], [-1.93, 5.0, 13.24], [0.0, 7.72, 13.4], [1.93, 9.02, 14.1], [0.0, 12.16, 14.1], [0.0, 10.32, 14.8], [1.93, 6.76, 14.96], [0.0, 12.47, 16.36], [1.93, 8.91, 16.52], [0.0, 10.21, 17.22], [1.93, 7.06, 17.22], [-1.93, 5.22, 17.92], [-0.0, 1.66, 18.08], [1.93, 7.35, 19.54], [0.0, 10.11, 19.63], [-1.92, 5.11, 20.32], [0.0, 8.27, 20.32], [0.0, 6.44, 21.11], [1.9, 9.18, 21.23], [0.01, 8.64, 22.74], [-1.84, 4.98, 22.89], [-0.0, 6.39, 23.42], [-1.9, 3.11, 23.47], [1.97, 7.59, 24.19], [-0.01, 3.67, 24.75], [1.42, 9.02, 39.1], [0.06, 6.93, 37.92], [1.4, 9.03, 36.28], [2.77, 6.93, 34.92], [1.41, 9.02, 33.47], [0.06, 6.93, 32.07], [1.41, 9.03, 30.67], [2.77, 6.93, 29.33], [1.49, 9.01, 27.84], [0.15, 6.92, 26.72], [1.42, 4.83, 39.1], [0.06, 2.74, 37.92], [1.4, 4.84, 36.28], [-1.09, 9.03, 34.92], [1.41, 4.83, 33.47], [0.06, 2.74, 32.07], [1.41, 4.82, 30.68], [-1.07, 8.93, 29.25], [1.51, 4.84, 27.85], [0.09, 2.89, 26.68], [-2.44, 6.93, 39.1], [0.06, 11.12, 37.92], [-2.46, 6.93, 36.28], [-1.09, 4.84, 34.92], [-2.44, 6.93, 33.47], [0.06, 11.12, 32.07], [-2.46, 6.93, 30.63], [-1.07, 4.91, 29.25], [-2.45, 6.91, 27.6], [0.08, 10.97, 26.64]], "relaxed_positions_A": [[-1.92, 8.9, 6.98], [-0.0, 5.2, 7.09], [-1.93, 6.61, 7.86], [-0.01, 3.44, 7.87], [0.0, 1.59, 8.56], [1.92, 4.39, 8.73], [-0.0, 3.75, 10.15], [-1.93, 6.51, 10.27], [-0.0, 1.53, 10.99], [1.92, 4.67, 10.98], [-1.93, 9.12, 11.69], [0.0, 11.86, 11.83], [1.93, 5.0, 13.24], [0.0, 1.44, 13.4], [-1.93, 9.02, 14.1], [0.0, 5.88, 14.1], [0.0, 4.04, 14.8], [-1.93, 6.76, 14.96], [0.0, 6.18, 16.36], [-1.93, 8.91, 16.52], [0.0, 3.92, 17.22], [-1.93, 7.06, 17.22], [1.93, 5.22, 17.92], [0.0, 7.94, 18.08], [-1.93, 7.36, 19.51], [0.0, 3.82, 19.65], [1.92, 5.11, 20.33], [0.0, 1.96, 20.33], [0.0, 0.11, 21.09], [-1.91, 9.15, 21.21], [-0.0, 2.3, 22.6], [1.85, 4.98, 22.85], [0.0, 0.01, 23.42], [1.91, 3.12, 23.46], [-1.95, 7.61, 24.15], [-0.03, 10.41, 24.62], [1.94, 8.9, 6.98], [-0.0, 11.49, 7.09], [1.93, 6.61, 7.86], [-0.01, 9.72, 7.87], [0.0, 7.88, 8.56], [-1.93, 4.39, 8.73], [-0.0, 10.04, 10.15], [1.93, 6.51, 10.27], [-0.0, 7.82, 10.99], [-1.93, 4.67, 10.98], [1.93, 9.12, 11.69], [0.0, 5.58, 11.83], [-1.93, 5.0, 13.24], [0.0, 7.72, 13.4], [1.93, 9.02, 14.1], [0.0, 12.16, 14.1], [0.0, 10.32, 14.8], [1.93, 6.76, 14.96], [0.0, 12.47, 16.36], [1.93, 8.91, 16.52], [0.0, 10.21, 17.22], [1.93, 7.06, 17.22], [-1.93, 5.22, 17.92], [0.0, 1.66, 18.08], [1.93, 7.36, 19.51], [0.0, 10.11, 19.64], [-1.92, 5.11, 20.34], [0.0, 8.27, 20.34], [-0.0, 6.43, 21.09], [1.92, 9.15, 21.21], [0.01, 8.62, 22.7], [-1.86, 4.97, 22.87], [-0.0, 6.36, 23.44], [-1.91, 3.1, 23.48], [1.97, 7.58, 24.18], [-0.02, 3.7, 24.72], [1.45, 9.01, 39.09], [0.09, 6.92, 37.91], [1.43, 9.02, 36.27], [2.79, 6.92, 34.91], [1.44, 9.01, 33.46], [0.09, 6.92, 32.05], [1.42, 9.03, 30.66], [2.75, 6.92, 29.36], [1.48, 8.97, 27.81], [0.09, 6.89, 26.72], [1.45, 4.82, 39.09], [0.09, 2.73, 37.91], [1.43, 4.83, 36.27], [-1.07, 9.02, 34.91], [1.44, 4.82, 33.46], [0.09, 2.73, 32.05], [1.42, 4.81, 30.67], [-1.06, 8.93, 29.28], [1.51, 4.84, 27.84], [0.08, 2.88, 26.68], [-2.41, 6.91, 39.09], [0.09, 11.11, 37.91], [-2.43, 6.92, 36.27], [-1.07, 4.82, 34.91], [-2.42, 6.92, 33.46], [0.09, 11.11, 32.05], [-2.44, 6.91, 30.61], [-1.06, 4.88, 29.28], [-2.5, 6.9, 27.63], [0.08, 10.95, 26.64]], "largest_force_eV_per_A": 0.014}, "notes_on_the_results": {"warnings": ["The slab of CaUO₄ carries a field, by which its levels are put 0.13 eV lower at the interface than in its middle. The values are less sure for that."]}, "run_times": ["structure search with the learned potential PET-MAD and D3 (102 atoms): 306 s on 16 vCPUs (AMD EPYC).", "r²SCAN+rVV10 potentials and edges of a bulk crystal in our DFT code (6 atoms): 7 s on 16 vCPUs (AMD EPYC).", "HSE06 band edges of a bulk crystal in our DFT code (6 atoms): 53 s on 16 vCPUs (AMD EPYC).", "r²SCAN+rVV10 relaxation of a slab in our DFT code, 3 runs (72 to 102 atoms): 1,056 to 3,685 s each on 16 vCPUs (Intel Xeon).", "r²SCAN+rVV10 single point of a slab in our DFT code, 3 runs (72 to 102 atoms): 1,199 to 3,659 s each on 16 vCPUs (Intel Xeon).", "r²SCAN+rVV10 relaxation of a slab in our DFT code, 2 runs (30 atoms): 65 to 104 s each on 16 vCPUs (Intel Xeon).", "r²SCAN+rVV10 single point of a slab in our DFT code, 2 runs (30 atoms): 49 to 74 s each on 16 vCPUs (Intel Xeon)."]}